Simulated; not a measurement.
{"reaction": "Al(CH3CH(CH3)O)(CH3)2 + SiH(OSiH3)3 → AlH(CH3CH(CH3)O)(CH3) + Si(CH3)(OSiH3)3", "site": "SiH(OSiH3)3 stands for a hydride. The surface is silica.", "what": "Exchange. It breaks Al–C and Si–H, and makes Al–H and Si–C.", "abbreviations": {"CH3CH(CH3)O": "isopropoxide"}, "about": "In area-selective deposition, unwanted growth often starts at a few sites or flaws of the surface that should stay bare. This is one first reaction at such a site, of a precursor, a fragment of one, an inhibitor, a co-reactant or a by-product. The second reactant is a small molecule that stands for one site of a surface, and its other groups only cap the bonds that would go on into the solid. It's free in the gas, so it lacks the solid's stiffness, crowding and neighbouring sites, and a cap that bends round and binds can set a value or a trend. Each molecule is taken as a monomer, though some dimerise, as many of Al's do. The entropies and rates are those of two free molecules, so they don't give a chance of sticking to a surface. The reaction was listed by rule, so the same pair may react faster in another way, and its molecules may never have been made. A complex may be held by a cap, and needn't be the lowest. Formulas show which atoms were joined at the start, and no multiple bonds.", "method": {"program": "PySCF 2.15.1, in Gaussian basis sets with density fitting. Elements beyond Kr have scalar-relativistic core potentials, and lighter ones no relativity.", "search": "The learned potential OrbMol-v2 searched each molecule's shapes, conformers and spins. It sought the path from random guesses with the bonds half made, and by drawing the free molecules together, and followed each saddle down on both sides. Isomers of one complex are taken to interconvert freely.", "structures": "The lowest few forms of each molecule and the lowest path's saddles were relaxed in ωB97X-D3(BJ), in def2-TZVP with def2-SVP on C and H. So were that path's intermediates, and the reactants' complex and the deepest one where the potential binds them by over 34 kJ/mol, in one whole spin. That functional also gave the harmonic vibrations (by finite differences), the dipoles, the Mayer bond orders and the Hirshfeld charges, whose free atoms are spherical, spin-restricted Hartree–Fock ones.", "energies": "Single points on those structures in def2-TZVPD, with no counterpoise correction. ωB97M-V is the main method, and each molecule has the spin that is lowest in it. Open shells are unrestricted, and so is a singlet saddle, pair's complex or molecule with a partly filled d shell, where ωB97X-D3(BJ) finds that lower. Those states were tested for stability only in that functional, from which the others start. The d⁰ molecules of Cr, Ru and Os were tested too, unless a doubt says otherwise, but are taken as open shells only where all four functionals prefer that by 8 kJ/mol or more, since exact exchange favours it. Other singlet molecules are restricted and untested. r²SCAN has no exact exchange, and usually puts barriers too low. Spin–orbit coupling is left out, but for the levels of free O, OH and halogen atoms, which are from separate first-order PBE0 runs in our DFT code.", "CCSD(T)": "On restricted Hartree–Fock orbitals with a frozen core, in def2-TZVPP, plus MP2's change on going to def2-QZVPP. It isn't extrapolated to a complete basis. Transition metals' outer s and p shells, and the d shells of Ga to Br and In to I, are correlated in these valence bases with no counterpoise correction, which overbinds their saddles and complexes (by up to 26 kJ/mol, or 39%, in a few tests in MP2).", "thermal_terms": "Ideal gases at 1 bar, of rigid rotors with unscaled harmonic vibrations, each in one conformer. The entropy of modes under about 100 cm⁻¹ is damped by Grimme's formula. All the methods share these terms.", "rates": "Transition-state theory from the free reactants over each saddle, with Eckart's tunnelling. That is in series with their meeting, as hard spheres 5 Å across, and with the products' parting, by detailed balance with such a meeting (or for a single product, with its falling apart at kT/h). They're forward rates, in the limit of high pressure, with any complex in a steady state. An error of 10 kJ/mol changes one eightfold at 300 °C. The shared entropies' error can be tenfold too, and isn't in the spread."}, "known_errors": ["Against measurements on small molecules, ωB97M-V missed three of our five marks. Its reaction enthalpies are off by 7 kJ/mol on average (8%) in 27 cases with no transition metal, which passed, and by 20 (24%) in 14 with one, which missed. Its 16 rates of abstraction are off threefold on average, which passed. Its 12 other rates are off twentyfold, and their changes between like cases by 106%, which missed. The worst are its only two of transition metals: Ti(NMe2)4 with NH3 is ten million times too slow, for no known reason, and Fe(CO)4 with H2, which changes spin, 20,000 times too fast. Its 20 activation energies are off by 7 kJ/mol (42%), which missed. In that order CCSD(T), which lacks that Ti case, is off by 6%, 16%, elevenfold, eightfold and 21%. Four more cases have no calculated rate. Nearly all the rates are of silanes and germanes, and none is of Mo, W, Ru, Rh or Ir, nor of an exchange between centres, a silylation, an addition to an oxo or a transfer of O.", "In 47 random cases with a rate, most of them small, a separate search from other random starts gave one over ten times higher in 1 (2%), by 300,000 times, and over ten times lower in 2.", "DFT refines only the potential's lowest saddle for a stage, unless that fails. ", "No site's model was checked against a measurement on a surface. So a small difference between two sites may be chance."], "molecules": {"Al(CH3CH(CH3)O)(CH3)2": {"spin": "singlet", "reacting_bonds": ["Al–C 1.95 Å, order 1.08"], "charges_e": ["Al +0.61"], "dipole_D": 0.99, "symmetry_number": 1}, "SiH(OSiH3)3": {"spin": "singlet", "reacting_bonds": ["Si–H 1.47 Å, order 0.97"], "charges_e": ["Si +0.56"], "dipole_D": 0.9, "symmetry_number": 3}, "AlH(CH3CH(CH3)O)(CH3)": {"spin": "singlet", "reacting_bonds": ["Al–H 1.59 Å, order 0.96"], "charges_e": ["Al +0.58"], "dipole_D": 0.26, "symmetry_number": 1}, "Si(CH3)(OSiH3)3": {"spin": "singlet", "reacting_bonds": ["Si–C 1.84 Å, order 1.22"], "charges_e": ["Si +0.57"], "dipole_D": 0.15, "symmetry_number": 3}}, "reaction_enthalpy_at_298_K_kJ_mol": {"ωB97M-V": -14.7, "PW6B95-D3(BJ)": -13.6, "PBE0-D3(BJ)": -14.6, "r²SCAN-D4": -13.9, "CCSD(T)": -12.1, "range": "2.6 kJ/mol, 19% of their mean size", "signs": "agree"}, "of_which_zero_point_kJ_mol": -1.4, "reaction_entropy_at_298_K_J_mol_K": -21.0, "ωB97M-V_reaction_free_energy_at_1_bar_kJ_mol": {"100 °C": -7.2, "200 °C": -5.8, "300 °C": -4.5, "400 °C": -3.2}, "paths": [{"whole_spin": "singlet", "tries": 224, "path": "The lowest found. A lower one may exist.", "stages": [{"saddle_between": "the reactants' complex and the products' complex, by descents on the potential, whose saddle is like this one", "imaginary_mode_cm-1": "111i", "enthalpy_over_the_free_reactants_at_298_K_kJ_mol": {"ωB97M-V": 83.7, "PW6B95-D3(BJ)": 72.2, "PBE0-D3(BJ)": 69.2, "r²SCAN-D4": 70.6, "range": "14.5 kJ/mol, 20% of their mean size", "signs": "agree"}, "of_which_zero_point_kJ_mol": 10.3, "entropy_at_298_K_J_mol_K": -241.7, "parting": ["Al–C 2.16 Å, order 0.46", "Si–H 1.72 Å, order 0.39"], "forming": ["Al–H 1.64 Å, order 0.51", "Si–C 2.03 Å, order 0.76"], "other_bonds_between_the_two": ["Al–Si 2.63 Å, order 0.30"], "charge_on_the_first_reactants_atoms_e": 0.17, "structure_Å": "Al 0.00 0.00 0.00; C 1.55 0.01 1.16; H 2.34 -0.65 0.78; H 1.99 1.02 1.24; H 1.29 -0.32 2.18; C -1.70 1.00 0.89; H -0.75 1.37 1.35; H -1.99 1.68 0.09; H -2.39 1.14 1.73; C -1.20 -0.85 -3.10; H -1.64 -0.89 -4.10; H -1.99 -1.11 -2.38; H -0.40 -1.60 -3.04; C -0.65 0.55 -2.80; H 0.07 0.81 -3.60; C -1.77 1.59 -2.81; H -2.56 1.32 -2.09; H -1.37 2.58 -2.53; H -2.23 1.67 -3.80; O 0.06 0.57 -1.58; Si -2.11 -3.67 -0.85; H -2.49 -4.88 -0.06; H -0.63 -3.58 -0.92; H -2.66 -3.79 -2.22; O -2.74 -2.34 -0.13; Si -2.39 -0.90 0.66; H -0.83 -1.41 0.15; O -3.82 -0.19 0.23; Si -5.10 -0.88 -0.55; H -6.15 0.17 -0.64; H -5.64 -2.04 0.18; H -4.73 -1.28 -1.93; O -2.27 -1.33 2.24; Si -2.27 -2.84 2.89; H -1.96 -2.70 4.33; H -1.21 -3.66 2.24; H -3.58 -3.50 2.72"}], "lowest_complexes_found": [{"what": "the products' complex", "enthalpy_over_the_free_reactants_at_298_K_kJ_mol": {"ωB97M-V": -112.1, "PW6B95-D3(BJ)": -113.7, "PBE0-D3(BJ)": -113.7, "r²SCAN-D4": -110.8, "range": "2.9 kJ/mol, 3% of their mean size", "signs": "agree"}, "entropy_at_298_K_J_mol_K": -232.0, "parting": ["Al–C 4.28 Å, order 0.00", "Si–H 3.77 Å, order 0.00"], "forming": ["Al–H 1.59 Å, order 0.95", "Si–C 1.83 Å, order 1.25"], "other_bonds_between_the_two": ["Al–O 1.87 Å, order 0.59", "O–Si 1.94 Å, order 0.55"], "charge_on_the_first_reactants_atoms_e": 0.17}, {"what": "the reactants' complex", "enthalpy_over_the_free_reactants_at_298_K_kJ_mol": {"ωB97M-V": -96.2, "PW6B95-D3(BJ)": -100.5, "PBE0-D3(BJ)": -98.5, "r²SCAN-D4": -95.1, "range": "5.4 kJ/mol, 6% of their mean size", "signs": "agree"}, "entropy_at_298_K_J_mol_K": -229.8, "parting": ["Al–C 1.95 Å, order 1.15", "Si–H 1.47 Å, order 0.97"], "forming": ["Al–H 3.31 Å, order 0.00", "Si–C 3.98 Å, order 0.00"], "other_bonds_between_the_two": ["Al–O 1.89 Å, order 0.56", "O–Si 1.91 Å, order 0.58"], "charge_on_the_first_reactants_atoms_e": 0.05}]}], "rates": {"°C": [100, 200, 300, 400], "log10_rate_constant_cm3_per_molecule_and_s": {"ωB97M-V": [-30.7, -27.9, -26.0, -24.7], "PW6B95-D3(BJ)": [-29.0, -26.6, -25.0, -23.8], "PBE0-D3(BJ)": [-28.6, -26.3, -24.7, -23.5], "r²SCAN-D4": [-28.8, -26.4, -24.8, -23.7], "range": [2.1, 1.6, 1.3, 1.2]}, "ωB97M-V_log10_chance_per_collision": [-21.1, -18.4, -16.5, -15.2], "ωB97M-V_limited_at_300_°C_by": "a saddle", "ωB97M-V_tunnelling_factor_at_the_highest_saddle": [1.0, 1.0, 1.0, 1.0]}, "run_times": ["search over shapes, conformers and spins, with the learned potential OrbMol-v2, 4 runs (17 to 20 atoms): 61 to 109 s each on 4 vCPUs (AMD EPYC).", "ωB97X-D3(BJ) relaxations and vibrations, and single points in four functionals, in PySCF, 3 runs (17 to 20 atoms): 554 to 1,118 s each on 8 vCPUs (AMD EPYC).", "ωB97X-D3(BJ) relaxations and vibrations, and single points in four functionals, in PySCF (20 atoms): 697 s on 16 vCPUs (AMD EPYC).", "search for a reaction's path, with the learned potential OrbMol-v2, 2 runs (37 atoms): 2,147 to 3,136 s each on 16 vCPUs (AMD EPYC, Intel Xeon).", "ωB97X-D3(BJ) saddle search and vibrations, and single points in four functionals, in PySCF (37 atoms): 7,379 s on 32 vCPUs (AMD EPYC).", "ωB97X-D3(BJ) relaxation of a complex, its vibrations, and single points in four functionals, in PySCF, 2 runs (37 atoms): 4,814 to 9,033 s each on 32 vCPUs (AMD EPYC).", "CCSD(T) in a triple-zeta basis, and MP2 in that and a quadruple-zeta one, in PySCF, 3 runs (17 to 20 atoms): 1,003 to 2,099 s each on 16 vCPUs (AMD EPYC, Intel Xeon).", "CCSD(T) in a triple-zeta basis, and MP2 in that and a quadruple-zeta one, in PySCF (20 atoms): 6,911 s on 32 vCPUs (AMD EPYC)."]}